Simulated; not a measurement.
{"series": "The (111) films of W (bcc)", "what_changes": "the thickness", "about": "These values are gathered from the members' own records, and the series may have further members that aren't given here. A pair of members is compared in the methods that have both. The methods disagree on it if two put it in opposite orders, each by more than any stated margin, and it's otherwise too close to tell if one is within that margin. Signs are counted likewise. A percentage is null where the mean size is within the margin. Agreement between methods doesn't show that they're right.", "quantities": [{"quantity": "the ballistic conductance per area along [10-1], in 1/(fΩ m²)", "methods_and_checks": ["Plane-wave DFT in VASP, for perfect, free-standing cuts through the crystal, relaxed in r²SCAN in their shortest repeat, and scaled to each other method's lattice. PBEsol+SOC has spin–orbit coupling. Sizes are nominal. The ballistic conductance counts the open channels at 300 K, and isn't a resistivity. It hasn't been checked against measurements."], "members": [{"member": "0.46 nm, of W5", "note": "In r²SCAN, PBEsol, RPBE and PBEsol+SOC the conductance changes by over half within 0.1 eV of the chemical potential, so a small error in the levels would move it much.", "r²SCAN": 0.356, "PBEsol": 0.293, "RPBE": 0.316, "PBEsol+SOC": 0.224}, {"member": "0.73 nm, of W8", "note": "It has moments in r²SCAN, unlike the bulk in these runs. r²SCAN tends to overestimate a metal's moments, so they may be too large or spurious. The methods differ by over half on the largest moment, which is part of their spread.", "r²SCAN": 0.527, "PBEsol": 0.759, "RPBE": 0.683, "PBEsol+SOC": 0.639}, {"member": "1.19 nm, of W13", "r²SCAN": 0.501, "PBEsol": 0.482, "RPBE": 0.483, "PBEsol+SOC": 0.469}, {"member": "1.83 nm, of W20", "r²SCAN": 0.382, "PBEsol": 0.414, "RPBE": 0.394, "PBEsol+SOC": 0.381}, {"member": "3.02 nm, of W33", "r²SCAN": 0.413, "PBEsol": 0.446, "RPBE": 0.428, "PBEsol+SOC": 0.379}], "agreement": {"margin": 0.02, "all methods": {"on_each_member's_sign": {"agree": 5, "disagree": 0}, "on_each_pair's_order": {"agree": 9, "disagree": 0, "too_close_to_tell": 1}}, "PBEsol against r²SCAN": {"on_each_member's_sign": {"agree": 5, "disagree": 0}, "on_each_pair's_order": {"agree": 10, "disagree": 0}, "mean_difference": 0.043, "mean_absolute_difference_as_percent_of_the_mean_size": 17.4, "mean_absolute_difference_in_changes_between_members_as_percent_of_their_mean_size": 139.3}, "RPBE against r²SCAN": {"on_each_member's_sign": {"agree": 5, "disagree": 0}, "on_each_pair's_order": {"agree": 10, "disagree": 0}, "mean_difference": 0.025, "mean_absolute_difference_as_percent_of_the_mean_size": 11.1, "mean_absolute_difference_in_changes_between_members_as_percent_of_their_mean_size": 92.2}, "PBEsol+SOC against r²SCAN": {"on_each_member's_sign": {"agree": 5, "disagree": 0}, "on_each_pair's_order": {"agree": 9, "disagree": 0, "too_close_to_tell": 1}, "mean_difference": -0.0174, "mean_absolute_difference_as_percent_of_the_mean_size": 14.3, "mean_absolute_difference_in_changes_between_members_as_percent_of_their_mean_size": 113.0}}}, {"quantity": "the ballistic conductance per area along [1-21], in 1/(fΩ m²)", "methods_and_checks": ["Plane-wave DFT in VASP, for perfect, free-standing cuts through the crystal, relaxed in r²SCAN in their shortest repeat, and scaled to each other method's lattice. PBEsol+SOC has spin–orbit coupling. Sizes are nominal. The ballistic conductance counts the open channels at 300 K, and isn't a resistivity. It hasn't been checked against measurements."], "members": [{"member": "0.46 nm, of W5", "note": "In r²SCAN, PBEsol, RPBE and PBEsol+SOC the conductance changes by over half within 0.1 eV of the chemical potential, so a small error in the levels would move it much.", "r²SCAN": 0.364, "PBEsol": 0.293, "RPBE": 0.32, "PBEsol+SOC": 0.226}, {"member": "0.73 nm, of W8", "note": "It has moments in r²SCAN, unlike the bulk in these runs. r²SCAN tends to overestimate a metal's moments, so they may be too large or spurious. The methods differ by over half on the largest moment, which is part of their spread.", "r²SCAN": 0.513, "PBEsol": 0.752, "RPBE": 0.672, "PBEsol+SOC": 0.657}, {"member": "1.19 nm, of W13", "r²SCAN": 0.501, "PBEsol": 0.488, "RPBE": 0.485, "PBEsol+SOC": 0.462}, {"member": "1.83 nm, of W20", "r²SCAN": 0.371, "PBEsol": 0.403, "RPBE": 0.379, "PBEsol+SOC": 0.369}, {"member": "3.02 nm, of W33", "r²SCAN": 0.409, "PBEsol": 0.44, "RPBE": 0.416, "PBEsol+SOC": 0.373}], "agreement": {"margin": 0.02, "all methods": {"on_each_member's_sign": {"agree": 5, "disagree": 0}, "on_each_pair's_order": {"agree": 7, "disagree": 0, "too_close_to_tell": 3}}, "PBEsol against r²SCAN": {"on_each_member's_sign": {"agree": 5, "disagree": 0}, "on_each_pair's_order": {"agree": 8, "disagree": 0, "too_close_to_tell": 2}, "mean_difference": 0.0436, "mean_absolute_difference_as_percent_of_the_mean_size": 17.9, "mean_absolute_difference_in_changes_between_members_as_percent_of_their_mean_size": 155.4}, "RPBE against r²SCAN": {"on_each_member's_sign": {"agree": 5, "disagree": 0}, "on_each_pair's_order": {"agree": 8, "disagree": 0, "too_close_to_tell": 2}, "mean_difference": 0.0228, "mean_absolute_difference_as_percent_of_the_mean_size": 10.8, "mean_absolute_difference_in_changes_between_members_as_percent_of_their_mean_size": 100.5}, "PBEsol+SOC against r²SCAN": {"on_each_member's_sign": {"agree": 5, "disagree": 0}, "on_each_pair's_order": {"agree": 7, "disagree": 0, "too_close_to_tell": 3}, "mean_difference": -0.0142, "mean_absolute_difference_as_percent_of_the_mean_size": 16.6, "mean_absolute_difference_in_changes_between_members_as_percent_of_their_mean_size": 140.4}}}, {"quantity": "the excess energy over the bulk and any surplus element, for the nominal surface, as a mean of both faces, in J/m²", "methods_and_checks": ["Plane-wave DFT in VASP, for perfect, free-standing cuts through the crystal, relaxed in r²SCAN in their shortest repeat, and scaled to each other method's lattice. PBEsol+SOC has spin–orbit coupling. Sizes are nominal. The ballistic conductance counts the open channels at 300 K, and isn't a resistivity. It hasn't been checked against measurements."], "members": [{"member": "0.46 nm, of W5", "note": "In r²SCAN, PBEsol, RPBE and PBEsol+SOC the conductance changes by over half within 0.1 eV of the chemical potential, so a small error in the levels would move it much.", "r²SCAN": 3.75, "PBEsol": 3.85, "RPBE": 3.31}, {"member": "0.73 nm, of W8", "note": "It has moments in r²SCAN, unlike the bulk in these runs. r²SCAN tends to overestimate a metal's moments, so they may be too large or spurious. The methods differ by over half on the largest moment, which is part of their spread.", "r²SCAN": 3.99, "PBEsol": 4.06, "RPBE": 3.53}, {"member": "1.19 nm, of W13", "r²SCAN": 3.85, "PBEsol": 3.91, "RPBE": 3.38}, {"member": "1.83 nm, of W20", "r²SCAN": 3.82, "PBEsol": 3.88, "RPBE": 3.36}, {"member": "3.02 nm, of W33", "r²SCAN": 3.83, "PBEsol": 3.88, "RPBE": 3.36}], "agreement": {"margin": 0.03, "all methods": {"on_each_member's_sign": {"agree": 5, "disagree": 0}, "on_each_pair's_order": {"agree": 5, "disagree": 0, "too_close_to_tell": 5}}, "PBEsol against r²SCAN": {"on_each_member's_sign": {"agree": 5, "disagree": 0}, "on_each_pair's_order": {"agree": 5, "disagree": 0, "too_close_to_tell": 5}, "mean_difference": 0.068, "mean_absolute_difference_as_percent_of_the_mean_size": 1.8, "mean_absolute_difference_in_changes_between_members_as_percent_of_their_mean_size": 21.6}, "RPBE against r²SCAN": {"on_each_member's_sign": {"agree": 5, "disagree": 0}, "on_each_pair's_order": {"agree": 7, "disagree": 0, "too_close_to_tell": 3}, "mean_difference": -0.46, "mean_absolute_difference_as_percent_of_the_mean_size": 12.0, "mean_absolute_difference_in_changes_between_members_as_percent_of_their_mean_size": 13.7}}}]}